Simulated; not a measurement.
{"material": "Cmcm ZrGe₂(010) on I4₁/amd NbBO₄(110)", "family": "metals on semiconductors and insulators", "design": {"substrate": "NbBO4", "film": "ZrGe2", "fit": 1}, "method": "One abrupt interface between two stoichiometric slabs in vacuum, at 0 K, with the film strained to the substrate. Indices are on the axes of each space group's standard setting. Each crystal was relaxed beforehand in r²SCAN+rVV10 in VASP. The learned potential PET-MAD ranked its faces and endings, and with D3 chose the arrangement, and but for magnetic metals and some other magnets set the film's thinning and inner displacements and each slab's far face, which DFT holds as they are. r²SCAN+rVV10 in our DFT code (PAW, 480 eV, dipole correction) relaxed up to 6 Å on each side of the interface, and the same atoms of each slab alone, for up to three pairs of endings. The values are those of the pair with the highest work of separation less the cost of its two cuts, which is the potential's less what the bare slabs gain in DFT. Band edges are those of the unstrained bulk crystals in HSE06, plus any spin–orbit shift from r²SCAN in VASP, lined up by the atoms' potentials in each slab's middle, and followed to the interface along any field there.", "check_against_measurements": {"summary": "The barriers were compared with published measurements on 249 pairs, whatever face was measured and with a pair's two barriers related by its measured gap, and were 0.45 eV off for electrons and 0.53 for holes (root mean square), with the largest misses on wide gaps. Their differences between two substrates under one metal beat predicting none, though for electrons only narrowly without the gaps of over 5 eV, but those between two metals on one substrate didn't: they were 0.44 eV off against 0.38, though 70% of those measured at 0.2 eV or more had the right sign. The works were compared with those of 62 pairs, mostly from liquid drops on ceramics or glass and then raised by 28% (the median by which the solid metals' calculated surface energies exceed their liquids' measured surface tensions), and were 0.76 J/m² too high on average, most of all on nitrides, SiC and diamond, and their differences were worse than predicting none (1.04 against 0.54 J/m²). The dipole is unchecked. Where two metals' barriers were calculated to differ by 0.65 eV or more, the measured difference was typically a third of that, so a ranking of metals is the calculation's, and may not hold in real contacts. The 25 electron barriers that were calculated at 0.6 eV or less, with 1.5 eV or more for holes, were 0.5 eV too low on average. About a fifth of the library was added after this comparison: most of its magnets, ordered alloys and semimetals, every crystal of over 24 atoms, and those with Pr, Nd or a noble gas. Eleven electron barriers with those metals, seven of them Cr's, were then 0.77 eV off, or 0.43 without Cr on BN, which was 2.2 eV too low. Three more were stopped unfinished.", "properties": {"electron barrier": {"bar": "missed, with an error in a change of substrate of 0.63 eV, against a bar of 0.40 and 1.31 for predicting no change", "least_change_taken_as_resolved": "0.65 eV"}, "hole barrier": {"bar": "missed, with an error in a change of substrate of 0.80 eV, against a bar of 0.40 and 1.71 for predicting no change", "least_change_taken_as_resolved": "0.8 eV"}}, "failed": {"a barrier's change between two metals on one substrate": "an error of 0.44 eV, against a bar of 0.40 and 0.38 for predicting no change", "work of separation": "an error in a change of 1.04 J/m², against a bar of 0.45 and 0.54 for predicting no change"}}, "known_limit": "Against measurements of liquid metals on crystals with a gap, this method's works of separation did worse than predicting no change. They are those of ideal, clean faces, and can be many times the measured ones, above all on diamond, SiC and nitrides.", "warnings": ["Nothing tests how far the two crystals would react in time, or whether this interface could be grown. Other faces, endings or oxygen contents can give very different values."], "caution": "Some of these results are doubtful; see the notes after them.", "substrate": {"formula": "NbBO4", "space_group": "I4_1/amd", "lattice_lengths_A": [6.216, 6.216, 5.482], "face": "(110)", "cells_in_the_ending": 1, "outer_planes_before_relaxing": "O₂, NbB at 0.8 Å, O₂ at 1.6 Å, O₂ at 2.2 Å", "on_the_relaxed_bare_face": "each element's outermost atom lies at a depth of 0.0 Å for O, 1.3 Å for B and 1.4 Å for Nb", "hse06_gap_eV": 4.3, "r2scan_rvv10_gap_without_spin_orbit_coupling_eV": 3.18, "spin_orbit_coupling_included": true, "bare_ionisation_energy_eV": 9.54, "bare_electron_affinity_eV": 5.24}, "film": {"formula": "ZrGe2", "space_group": "Cmcm", "lattice_lengths_A": [3.81, 15.131, 3.762], "face": "(010)", "cells_in_the_ending": 1, "outer_planes_before_relaxing": "Zr, Ge at 0.7 Å, Ge at 2.5 Å", "on_the_relaxed_bare_face": "each element's outermost atom lies at a depth of 0.0 Å for Ge and 0.1 Å for Zr", "note": "The lattice lengths are the unstrained crystal's, and the bare levels the strained film's.", "bare_work_function_eV": 3.69}, "fit": "5 cells of ZrGe₂(010) on 3 of NbBO₄(110), with [101] along [001], in 72.3 Å² and 204 atoms; the film is strained by +2.5% and −1.6% in the plane and −0.2% along its normal", "values": {"electron_barrier_eV": 0.44, "hole_barrier_eV": 3.86, "work_of_separation_J_per_m2": 1.73, "shortest_distance_across_A": 1.97, "interface_dipole_eV": -1.99}, "standard_errors": {}, "definitions": {"electron_barrier_eV": "The substrate's conduction edge less the Fermi level.", "hole_barrier_eV": "The Fermi level less the substrate's valence edge.", "work_of_separation_J_per_m2": "The energy to part the interface into two relaxed slabs, with the film still strained.", "shortest_distance_across_A": "The shortest distance between an atom of the substrate and one of the film.", "interface_dipole_eV": "How far joining raises the film's levels against the substrate's, from where a common vacuum level puts them."}, "search": ["the learned potential PET-MAD, with D3's dispersion, relaxed 32 placings of 3 pairs of endings, and has a work of separation of 1.50 J/m² for this one", "NbBO₄ ends, before relaxing and in one cell of its face, in O₂, NbB at 0.8 Å, O₂ at 1.6 Å, O₂ at 2.2 Å", "ZrGe₂ ends, before relaxing and in one cell of its face, in Zr, Ge at 0.7 Å, Ge at 2.5 Å"], "other_endings": ["in the same DFT with ZrGe₂ ending in Ge, Zr at 0.7 Å, Ge₂ at 2.9 Å, which ranks 0.55 J/m² behind: electron barrier 0.57 eV, hole barrier 3.73 eV, dipole −1.49 eV and work of separation 1.08 J/m², with a bare work function of 4.32 eV for ZrGe₂ and Ge–O nearest across (its joined cell's furthest atom, of Zr, moved 0.47 Å; less sure, for a rearranged bare slab)", "in the same DFT with ZrGe₂ ending in Ge₂, Zr at 2.2 Å, Ge at 2.9 Å, which ranks 0.91 J/m² behind: electron barrier 0.56 eV, hole barrier 3.74 eV, dipole −0.53 eV and work of separation 0.82 J/m², with a bare work function of 5.28 eV for ZrGe₂ and Ge–O nearest across (its joined cell's furthest atom, of Ge, moved 0.58 Å; less sure, for a rearranged bare slab)"], "bonding": "shortest distance across 1.97 Å (Ge–O, the film's atom first); contacts within 1.17 times their covalent radii and 0.7 Å of both atoms' shortest: Ge–O 1.4 per nm² at 1.97 Å, Zr–O 6.9 per nm² at 2.06–2.34 Å", "structure": {"cell_A": [[2.901, 4.652, 0.0], [-12.64, 4.652, 0.0], [0.0, 0.0, 46.08]], "symbols": "O O Nb B O O O O Nb B O O O O Nb B O O O O Nb B O O O O Nb B O O O O Nb B O O O O Nb B O O O O Nb B O O O O Nb B O O O O Nb B O O O O Nb B O O O O Nb B O O O O Nb B O O O O Nb B O O O O Nb B O O O O Nb B O O O O Nb B O O O O Nb B O O O O Nb B O O O O Nb B O O O O Nb B O O O O Nb B O O O O Nb B O O O O Nb B O O Ge Ge Zr Ge Ge Zr Ge Ge Zr Ge Ge Zr Ge Ge Zr Ge Ge Zr Ge Ge Zr Ge Ge Zr Ge Ge Zr Ge Ge Zr Ge Ge Zr Ge Ge Zr Ge Ge Zr Ge Ge Zr Ge Ge Zr Ge Ge Zr Ge Ge Zr Ge Ge Zr Ge Ge Zr Ge Ge Zr", "substrate_atoms": 144, "positions_from_the_learned_potential_A": [[-3.56, 5.7, 7.11], [-8.44, 8.26, 7.1], [-10.05, 4.65, 8.08], [-3.42, 6.98, 7.85], [-4.66, 6.71, 8.72], [-7.37, 7.25, 8.73], [-6.27, 5.02, 9.43], [-8.65, 4.28, 9.44], [-6.01, 6.98, 10.19], [-7.46, 4.65, 10.23], [-7.61, 5.87, 11.0], [-7.3, 3.43, 10.99], [-6.99, 8.08, 11.61], [-5.03, 5.88, 11.61], [-6.32, 2.33, 12.39], [-10.05, 4.65, 12.39], [-11.22, 4.25, 13.18], [-3.7, 5.05, 13.18], [-4.84, 7.38, 13.81], [-7.18, 6.58, 13.81], [-7.46, 4.65, 14.59], [-6.01, 6.98, 14.59], [-9.07, 3.55, 15.38], [-5.85, 5.75, 15.38], [-3.26, 5.75, 16.0], [-8.76, 8.21, 16.0], [-10.05, 4.65, 16.79], [-6.32, 2.33, 16.79], [-4.59, 6.58, 17.58], [-7.43, 7.38, 17.58], [-6.29, 5.05, 18.2], [-8.63, 4.25, 18.2], [-6.01, 6.98, 18.99], [-7.46, 4.65, 18.99], [-7.63, 5.87, 19.77], [-7.3, 3.42, 19.8], [-7.0, 8.08, 20.39], [-5.05, 5.88, 20.48], [-3.44, 6.98, 21.23], [-10.07, 4.65, 21.15], [-11.24, 4.25, 21.94], [-3.73, 5.08, 22.1], [-4.87, 7.36, 22.76], [-7.26, 6.58, 22.59], [-7.59, 4.65, 23.36], [-6.15, 7.03, 23.44], [-9.29, 3.64, 24.13], [-6.11, 5.83, 24.3], [-8.74, 5.7, 7.11], [-0.98, 3.6, 7.1], [0.31, 4.65, 8.08], [-8.6, 6.98, 7.85], [-9.84, 6.71, 8.72], [0.09, 2.6, 8.73], [-11.45, 5.02, 9.43], [1.71, 4.28, 9.44], [1.45, 2.33, 10.19], [-0.0, 0.0, 10.23], [-0.15, 1.22, 11.0], [-9.58, 8.08, 10.99], [0.47, 3.43, 11.61], [-10.21, 5.88, 11.61], [-8.6, 6.98, 12.39], [0.31, 4.65, 12.39], [-0.86, 4.25, 13.18], [-8.88, 5.05, 13.18], [-10.02, 7.38, 13.81], [0.28, 1.93, 13.81], [2.9, 4.65, 14.59], [1.45, 2.33, 14.59], [1.29, 3.55, 15.38], [-11.03, 5.75, 15.38], [-8.44, 5.75, 16.0], [-1.3, 3.55, 16.0], [0.31, 4.65, 16.79], [-8.6, 6.98, 16.79], [-9.77, 6.58, 17.58], [0.03, 2.72, 17.58], [-11.47, 5.05, 18.2], [1.73, 4.25, 18.2], [1.45, 2.33, 18.99], [2.9, 4.65, 18.99], [-0.15, 1.22, 19.78], [-9.58, 8.08, 19.77], [0.5, 3.43, 20.41], [-10.22, 5.87, 20.38], [-8.61, 6.97, 21.14], [0.35, 4.66, 21.17], [-0.81, 4.28, 21.97], [-8.91, 5.04, 21.95], [-9.99, 7.34, 22.59], [0.25, 1.96, 22.67], [-12.62, 4.65, 23.3], [-11.15, 6.94, 23.4], [1.42, 3.5, 24.23], [-11.02, 5.69, 24.15], [-1.28, 1.04, 7.11], [-6.16, 3.6, 7.1], [-4.87, 4.65, 8.08], [-1.14, 2.32, 7.85], [-2.38, 2.06, 8.72], [-5.09, 2.6, 8.73], [-1.09, 5.02, 9.43], [-3.47, 4.28, 9.44], [-3.73, 2.33, 10.19], [-2.28, 4.65, 10.23], [-2.43, 5.87, 11.0], [-2.12, 3.43, 10.99], [-4.71, 3.43, 11.61], [-2.75, 1.23, 11.61], [-1.14, 2.33, 12.39], [-4.87, 4.65, 12.39], [-6.04, 4.25, 13.18], [1.48, 5.05, 13.18], [-2.56, 2.72, 13.81], [-4.9, 1.93, 13.81], [-2.28, 4.65, 14.59], [-3.73, 2.33, 14.59], [-3.89, 3.55, 15.38], [-0.67, 5.75, 15.38], [-0.98, 1.1, 16.0], [-6.48, 3.55, 16.0], [-4.87, 4.65, 16.79], [-1.14, 2.33, 16.79], [-2.31, 1.93, 17.58], [-5.15, 2.72, 17.58], [-1.11, 5.05, 18.2], [-3.45, 4.25, 18.2], [-3.73, 2.33, 18.99], [-2.28, 4.65, 18.99], [-2.44, 5.88, 19.81], [-2.1, 3.43, 19.76], [-4.7, 3.42, 20.5], [-2.72, 1.22, 20.38], [-1.12, 2.34, 21.14], [-4.88, 4.65, 21.28], [-6.06, 4.23, 22.07], [1.49, 5.07, 21.98], [-2.55, 2.79, 22.48], [-4.93, 1.96, 22.77], [-2.16, 4.65, 23.36], [-3.63, 2.34, 23.36], [-3.65, 3.47, 24.28], [-0.35, 5.8, 24.09], [-4.07, 2.3, 38.98], [-6.31, 3.69, 38.98], [-4.47, 4.15, 36.69], [-3.02, 6.48, 36.2], [-6.31, 3.69, 34.36], [-4.07, 2.3, 33.63], [-2.23, 2.76, 31.45], [-4.47, 4.16, 31.45], [-6.29, 3.72, 29.31], [-4.02, 2.18, 28.51], [-4.44, 4.16, 26.97], [-2.63, 2.39, 25.91], [-8.55, 5.09, 38.98], [-10.79, 6.48, 38.98], [-8.94, 6.94, 36.69], [-10.39, 4.62, 36.2], [-10.79, 6.48, 34.36], [-8.55, 5.09, 33.63], [-6.71, 5.55, 31.45], [-8.94, 6.95, 31.45], [-10.79, 6.49, 29.24], [-8.56, 5.07, 28.41], [-8.85, 7.03, 26.61], [-6.54, 5.69, 26.33], [-4.86, 6.02, 38.98], [-7.1, 7.41, 38.98], [-8.16, 3.22, 36.69], [-6.71, 5.55, 36.2], [-7.1, 7.42, 34.36], [-4.86, 6.02, 33.63], [-3.02, 6.48, 31.45], [-8.16, 3.23, 31.45], [-7.14, 7.42, 29.29], [-4.87, 6.1, 28.62], [-7.96, 3.43, 26.46], [-2.99, 6.48, 26.56], [-0.38, 3.23, 38.98], [-2.63, 4.62, 38.98], [-0.78, 5.08, 36.69], [-2.23, 2.76, 36.2], [-2.62, 4.62, 34.36], [-0.39, 3.23, 33.63], [1.46, 3.69, 31.45], [-0.78, 5.09, 31.45], [-2.65, 4.57, 29.32], [-0.43, 3.28, 28.39], [-1.1, 4.68, 25.98], [1.43, 3.68, 26.29], [-9.33, 8.81, 38.98], [-1.84, 0.9, 38.98], [0.01, 1.36, 36.69], [1.46, 3.69, 36.2], [-1.84, 0.9, 34.36], [-9.34, 8.81, 33.63], [-10.4, 4.62, 31.45], [0.01, 1.37, 31.45], [-1.77, 0.93, 29.28], [-9.3, 8.83, 28.44], [-0.09, 1.34, 26.62], [-10.28, 4.67, 25.86]], "relaxed_positions_A": [[-3.56, 5.7, 7.11], [-8.44, 8.26, 7.1], [-10.05, 4.65, 8.08], [-3.42, 6.98, 7.85], [-4.66, 6.71, 8.72], [-7.37, 7.25, 8.73], [-6.27, 5.02, 9.43], [-8.65, 4.28, 9.44], [-6.01, 6.98, 10.19], [-7.46, 4.65, 10.23], [-7.61, 5.87, 11.0], [-7.3, 3.43, 10.99], [-6.99, 8.08, 11.61], [-5.03, 5.88, 11.61], [-6.32, 2.33, 12.39], [-10.05, 4.65, 12.39], [-11.22, 4.25, 13.18], [-3.7, 5.05, 13.18], [-4.84, 7.38, 13.81], [-7.18, 6.58, 13.81], [-7.46, 4.65, 14.59], [-6.01, 6.98, 14.59], [-9.07, 3.55, 15.38], [-5.85, 5.75, 15.38], [-3.26, 5.75, 16.0], [-8.76, 8.21, 16.0], [-10.05, 4.65, 16.79], [-6.32, 2.33, 16.79], [-4.59, 6.58, 17.58], [-7.43, 7.38, 17.58], [-6.29, 5.05, 18.2], [-8.63, 4.25, 18.2], [-6.01, 6.98, 18.99], [-7.46, 4.65, 18.99], [-7.62, 5.88, 19.77], [-7.31, 3.43, 19.79], [-6.99, 8.08, 20.4], [-5.04, 5.89, 20.47], [-3.43, 7.0, 21.25], [-10.06, 4.66, 21.17], [-11.23, 4.26, 21.95], [-3.74, 5.09, 22.1], [-4.85, 7.39, 22.78], [-7.26, 6.63, 22.62], [-7.56, 4.69, 23.39], [-6.13, 7.08, 23.47], [-9.24, 3.68, 24.19], [-6.08, 5.85, 24.31], [-8.74, 5.7, 7.11], [-0.98, 3.6, 7.1], [0.31, 4.65, 8.08], [-8.6, 6.98, 7.85], [-9.84, 6.71, 8.72], [0.09, 2.6, 8.73], [-11.45, 5.02, 9.43], [1.71, 4.28, 9.44], [1.45, 2.33, 10.19], [-0.0, 0.0, 10.23], [-0.15, 1.22, 11.0], [-9.58, 8.08, 10.99], [0.47, 3.43, 11.61], [-10.21, 5.88, 11.61], [-8.6, 6.98, 12.39], [0.31, 4.65, 12.39], [-0.86, 4.25, 13.18], [-8.88, 5.05, 13.18], [-10.02, 7.38, 13.81], [0.28, 1.93, 13.81], [2.9, 4.65, 14.59], [1.45, 2.33, 14.59], [1.29, 3.55, 15.38], [-11.03, 5.75, 15.38], [-8.44, 5.75, 16.0], [-1.3, 3.55, 16.0], [0.31, 4.65, 16.79], [-8.6, 6.98, 16.79], [-9.77, 6.58, 17.58], [0.03, 2.72, 17.58], [-11.47, 5.05, 18.2], [1.73, 4.25, 18.2], [1.45, 2.33, 18.99], [2.9, 4.65, 18.99], [-0.15, 1.22, 19.77], [-9.58, 8.08, 19.76], [0.51, 3.41, 20.41], [-10.22, 5.88, 20.39], [-8.6, 6.98, 21.16], [0.34, 4.65, 21.16], [-0.86, 4.26, 21.89], [-8.91, 5.07, 21.97], [-10.0, 7.37, 22.6], [0.22, 1.97, 22.67], [-12.62, 4.66, 23.32], [-11.17, 6.96, 23.39], [1.39, 3.52, 24.22], [-11.01, 5.71, 24.13], [-1.28, 1.04, 7.11], [-6.16, 3.6, 7.1], [-4.87, 4.65, 8.08], [-1.14, 2.32, 7.85], [-2.38, 2.06, 8.72], [-5.09, 2.6, 8.73], [-1.09, 5.02, 9.43], [-3.47, 4.28, 9.44], [-3.73, 2.33, 10.19], [-2.28, 4.65, 10.23], [-2.43, 5.87, 11.0], [-2.12, 3.43, 10.99], [-4.71, 3.43, 11.61], [-2.75, 1.23, 11.61], [-1.14, 2.33, 12.39], [-4.87, 4.65, 12.39], [-6.04, 4.25, 13.18], [1.48, 5.05, 13.18], [-2.56, 2.72, 13.81], [-4.9, 1.93, 13.81], [-2.28, 4.65, 14.59], [-3.73, 2.33, 14.59], [-3.89, 3.55, 15.38], [-0.67, 5.75, 15.38], [-0.98, 1.1, 16.0], [-6.48, 3.55, 16.0], [-4.87, 4.65, 16.79], [-1.14, 2.33, 16.79], [-2.31, 1.93, 17.58], [-5.15, 2.72, 17.58], [-1.11, 5.05, 18.2], [-3.45, 4.25, 18.2], [-3.73, 2.33, 18.99], [-2.28, 4.65, 18.99], [-2.43, 5.88, 19.81], [-2.11, 3.41, 19.75], [-4.7, 3.43, 20.49], [-2.72, 1.2, 20.35], [-1.13, 2.32, 21.14], [-4.88, 4.66, 21.27], [-6.06, 4.26, 22.06], [1.46, 5.07, 21.98], [-2.57, 2.75, 22.45], [-4.98, 2.01, 22.81], [-2.18, 4.63, 23.31], [-3.61, 2.29, 23.38], [-3.48, 3.39, 24.35], [-0.45, 5.63, 23.93], [-4.04, 2.52, 39.05], [-6.28, 3.9, 39.04], [-4.44, 4.37, 36.75], [-2.99, 6.7, 36.27], [-6.28, 3.91, 34.42], [-4.04, 2.51, 33.7], [-2.2, 2.98, 31.51], [-4.44, 4.37, 31.51], [-6.28, 3.92, 29.37], [-3.99, 2.42, 28.56], [-4.43, 4.41, 27.02], [-2.35, 2.98, 26.22], [-8.52, 5.31, 39.05], [-10.76, 6.69, 39.04], [-8.91, 7.16, 36.75], [-10.36, 4.84, 36.27], [-10.76, 6.7, 34.42], [-8.52, 5.3, 33.7], [-6.68, 5.77, 31.51], [-8.91, 7.16, 31.51], [-10.77, 6.69, 29.31], [-8.55, 5.29, 28.52], [-8.89, 7.12, 26.6], [-6.58, 5.77, 26.32], [-4.83, 6.24, 39.05], [-7.07, 7.63, 39.04], [-8.13, 3.44, 36.75], [-6.68, 5.77, 36.27], [-7.07, 7.63, 34.42], [-4.83, 6.23, 33.7], [-2.99, 6.7, 31.51], [-8.13, 3.44, 31.51], [-7.1, 7.63, 29.34], [-4.86, 6.29, 28.68], [-8.08, 3.51, 26.66], [-2.97, 6.72, 26.6], [-0.35, 3.45, 39.05], [-2.59, 4.83, 39.04], [-0.75, 5.3, 36.75], [-2.2, 2.97, 36.27], [-2.59, 4.84, 34.42], [-0.35, 3.44, 33.7], [1.49, 3.91, 31.51], [-0.75, 5.3, 31.51], [-2.61, 4.8, 29.36], [-0.37, 3.5, 28.43], [-0.85, 5.25, 25.82], [1.45, 3.87, 26.24], [-9.3, 9.03, 39.05], [-1.81, 1.11, 39.04], [0.04, 1.58, 36.75], [1.49, 3.9, 36.27], [-1.81, 1.12, 34.42], [-9.31, 9.03, 33.7], [-10.37, 4.84, 31.51], [0.04, 1.58, 31.51], [-1.73, 1.15, 29.33], [-9.28, 9.01, 28.45], [-0.06, 1.55, 26.69], [-10.35, 4.79, 25.91]], "largest_force_eV_per_A": 0.054}, "notes_on_the_results": {"warnings": ["Alone, the slab of NbBO₄ has rearranged, moving an atom of O by 1.3 Å. Its bare levels are that slab's, and the work is measured against it."]}, "run_times": ["structure search with the learned potential PET-MAD and D3 (204 atoms): 597 s on 16 vCPUs (AMD EPYC).", "r²SCAN+rVV10 potentials and edges of a bulk crystal in our DFT code (12 atoms): 6 s on 16 vCPUs (AMD EPYC).", "HSE06 band edges of a bulk crystal in our DFT code (12 atoms): 11 s on 16 vCPUs (AMD EPYC).", "r²SCAN+rVV10 relaxation of a slab in our DFT code, 7 runs (60 to 204 atoms): 93 to 2,492 s each on 16 vCPUs (Intel Xeon).", "r²SCAN+rVV10 single point of a slab in our DFT code, 3 runs (204 atoms): 429 to 562 s each on 60 vCPUs (Intel Xeon).", "r²SCAN+rVV10 single point of a slab in our DFT code, 4 runs (60 to 144 atoms): 78 to 278 s each on 16 vCPUs (Intel Xeon)."]}